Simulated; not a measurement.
{"property": "how strain changes a point defect's energies", "host": "wurtzite GaN", "formula": "GaN", "defect": "Sc on a site of Ga paired with a vacancy of Ga", "symbol": "Sc_Ga–v_Ga", "method": "Plane-wave PAW DFT, in a supercell of 300 sites with one k-point at Γ, Gaussian smearing of 0.01 eV and no symmetry, at 0 K and without vibrations, dispersion or spin–orbit coupling. Each charge starts from its own lowest site, structure and spin, which a search of many sites, rebonded shapes and random moves had found in r²SCAN and HSE06, without strain and with an older build. HSE06 relaxed the atoms to 0.005 eV/Å without strain, and to 0.01 at each strain of the series. DD-r²SCAN and r²SCAN each moved the atoms again, without strain. Each method has its own lattice and elastic constants, and its cutoff's middle is 510 eV in HSE06, 570 eV in DD-r²SCAN and 570 eV in r²SCAN. DD-r²SCAN is a dielectric-dependent global hybrid on r²SCAN, whose 18.4% of exact exchange is the inverse of r²SCAN's optical permittivity. G₀W₀ gives only the slope of the host's gap, on r²SCAN's orbitals and lattice and among 6×6×2 k-points, and warned that its gap or screening isn't converged. Each relaxed cell was searched for lower electronic states, with an open shell's net spin held. A strained one starts from the unstrained structure and magnetic order, so another form may come lower under strain. Dipoles come from the stress less the perfect supercell's, averaged over the defect's own symmetry. Charged formation energies have Kumagai and Oba's correction, with r²SCAN's static permittivity and its slope in the strain. Their dipoles take the band edge's own slope, in place of the program's estimated offset.", "known_error": "Against measurements, and as a share of their mean size, HSE06 missed the volumes of 12 dopants in Si, Ge, GaAs and diamond by 20% on average, the pressure shifts of 16 levels in Si, Ge, GaAs and InP by 19%, and the traceless dipoles of 6 defects in Si and diamond by 26%, with every clear sign right. Most of those levels' shifts are largely the band's own. No other host was checked, and so no oxide or nitride.", "definitions": "Strain and stress are positive in tension. The conventional cell's a lies along x and its b in the plane of x and y, and tensors are listed as xx, yy, zz, yz, xz and xy. The elastic dipole is minus the formation energy's slope in the strain, with the atoms' chemical potentials fixed. The relaxation volume is that energy's slope in the pressure, where 1 Å³ is 6.24 meV/GPa. It's the crystal's change of volume at a fixed number of sites. An atom's listed neighbours are only its nearest, and may leave out bonds that are over about a tenth longer. So these volumes and the series leave out the new site that a vacancy's atom may take elsewhere, which its formation volume and enthalpy would include. A charged defect's values depend on where its electrons go, and have the Fermi level tied to the valence band's top unless they name the conduction band. Where a strain splits either edge, dipoles and slopes take its mean, while the series takes the highest valence state and the lowest conduction one. Under biaxial strain the crystal is a film on the named plane with a free face, and under uniaxial stress a bar along the named direction with free sides, both by linear elasticity. Slopes are for the printed orientation under each equivalent plane or direction. The series takes at each sign the one that lowers the energy most, as if the defect could turn. Each charge is oriented and turned by itself, so the difference of two charges' printed slopes needn't be a level's. The values hold only for the printed form and its copies under the host's symmetry. Any form on an unlike site or along an unlike bond (basal instead of along c, or the reverse) wasn't strained, though it can lie close in energy and have slopes of the other sign.", "notes": ["At the charge 0: Another spin lay close in the search, so the spin is uncertain.", "By the search it can also take the charge -3 and +1, at which it wasn't strained."], "host_crystal": {"space_group": "P6_3mc", "a_b_c_Å": {"HSE06": [3.185, 3.185, 5.178], "DD-r²SCAN": [3.171, 3.171, 5.157], "r²SCAN": [3.184, 3.184, 5.184]}, "volume_per_atom_Å3": {"HSE06": 11.37, "DD-r²SCAN": 11.23, "r²SCAN": 11.38}, "bulk_modulus_GPa": {"HSE06": 199, "DD-r²SCAN": 209, "r²SCAN": 196}, "elastic_constants_in_HSE06_GPa": {"C11": 368, "C12": 134, "C13": 96, "C33": 402, "C44": 101, "C66": 117}, "band_gap_eV": {"HSE06": 3.22, "DD-r²SCAN": 3.81, "r²SCAN": 2.37}, "gap_under_pressure_meV_per_GPa": {"HSE06": 38.6, "DD-r²SCAN": 37.6, "r²SCAN": 35.7, "G₀W₀": 46.2}, "dipole_to_add_per_unit_charge_for_the_conduction_band_in_HSE06_eV": [5.9, 5.9, 11.2, 0.0, 0.0, 0.0]}, "states": [{"charge": 0, "net_spin_μB": 3, "structure_in_HSE06": {"point_group_within_0.04_Å": "m", "in_words": "One Sc has 4 N at 1.99 to 2.10 Å, and lies on a site of Ga, which in the perfect crystal has 4 neighbours at a mean 1.95 Å. A site of Ga, which in the perfect crystal has 4 neighbours at a mean 1.95 Å, is empty, with 1 N at 1.98 Å and 3 N at 2.19 to 2.20 Å from its middle. The largest moments, in μB, are 0.71 on N, 0.71 on N, 0.71 on N and 0.26 on N.", "nearest_atoms_Å": ["Sc 0.78 -0.45 1.24", "N -0.89 0.51 0.74", "N 0.80 -2.44 0.68", "N 2.52 0.52 0.68", "N 0.81 -0.47 3.35", "N -0.78 2.52 -1.95", "N -2.58 -0.58 -1.95", "N 1.03 -0.59 -1.92"]}, "Bader_charges_and_volumes_in_HSE06": "Sc +1.94 e and 9.4 Å³; the perfect host's Ga +1.69 e and 9.1 Å³; the perfect host's N -1.69 e and 13.7 Å³", "elastic_dipole_eV": {"HSE06": [12.9, 13.0, 7.8, 0.6, -1.0, 0.1], "DD-r²SCAN": [13.4, 13.6, 8.4, 0.7, -1.1, 0.1], "r²SCAN": [11.7, 11.6, 5.8, 0.5, -0.8, 0.0]}, "relaxation_volume_Å3": {"HSE06": 9.1, "DD-r²SCAN": 9.0, "r²SCAN": 7.9}, "slopes_of_the_formation_energy": {"meV_per_%_of_biaxial_strain": {"(0 0 1)": {"HSE06": -222, "DD-r²SCAN": -230, "r²SCAN": -206}}, "meV_per_%_of_strain_under_uniaxial_stress": {"[1 0 0], [0 1 0]": {"HSE06": -75, "DD-r²SCAN": -76, "r²SCAN": -70}, "[1 1 0]": {"HSE06": -77, "DD-r²SCAN": -79, "r²SCAN": -69}}}}, {"charge": -1, "net_spin_μB": 2, "structure_in_HSE06": {"point_group_within_0.04_Å": "m", "in_words": "One Sc has 4 N at 1.96 to 2.16 Å, and lies 0.21 Å from a site of Ga, which in the perfect crystal has 4 neighbours at a mean 1.95 Å. A site of Ga, which in the perfect crystal has 4 neighbours at a mean 1.95 Å, is empty, with 4 N at 2.04 to 2.21 Å from its middle. The largest moments, in μB, are 0.74 on N and 0.74 on N.", "nearest_atoms_Å": ["Sc 0.76 -0.44 1.19", "N -0.91 0.52 0.84", "N 0.82 -2.46 0.71", "N 2.54 0.52 0.71", "N 0.95 -0.55 -1.82", "N 0.83 -0.48 3.35", "N -0.77 2.53 -1.91", "N -2.58 -0.60 -1.91"]}, "Bader_charges_and_volumes_in_HSE06": "Sc +1.95 e and 9.4 Å³", "elastic_dipole_eV": {"HSE06": [11.9, 11.7, 8.0, 1.1, -1.9, -0.1], "DD-r²SCAN": [12.2, 12.1, 7.7, 1.2, -2.1, -0.1], "r²SCAN": [9.9, 9.7, 7.2, 1.1, -2.0, -0.1]}, "relaxation_volume_Å3": {"HSE06": 8.5, "DD-r²SCAN": 8.2, "r²SCAN": 7.3}, "relaxation_volume_with_the_Fermi_level_at_the_conduction_band_Å3": {"HSE06": 2.3, "DD-r²SCAN": 2.1, "r²SCAN": 1.6}, "slopes_of_the_formation_energy": {"meV_per_%_of_biaxial_strain": {"(0 0 1)": {"HSE06": -198, "DD-r²SCAN": -205, "r²SCAN": -162}}, "meV_per_%_of_strain_under_uniaxial_stress": {"[1 0 0], [0 1 0]": {"HSE06": -68, "DD-r²SCAN": -70, "r²SCAN": -56}, "[1 1 0]": {"HSE06": -65, "DD-r²SCAN": -67, "r²SCAN": -53}}}}, {"charge": -2, "net_spin_μB": 1, "structure_in_HSE06": {"point_group_within_0.04_Å": "1", "in_words": "One Sc has 4 N at 1.94 to 2.17 Å, and lies 0.21 Å from a site of Ga, which in the perfect crystal has 4 neighbours at a mean 1.95 Å. A site of Ga, which in the perfect crystal has 4 neighbours at a mean 1.95 Å, is empty, with 4 N at 2.11 to 2.22 Å from its middle. The largest moments, in μB, are 0.74 on N.", "nearest_atoms_Å": ["Sc -0.77 0.45 1.19", "N 0.90 -0.50 0.93", "N -0.81 2.47 0.71", "N -2.54 -0.53 0.71", "N -0.97 0.57 -1.82", "N 0.78 -2.44 -1.89", "N -0.83 0.48 3.36", "N 2.59 0.60 -1.92"]}, "Bader_charges_and_volumes_in_HSE06": "Sc +1.94 e and 9.4 Å³", "elastic_dipole_eV": {"HSE06": [11.4, 12.7, 9.5, -0.4, 1.7, -0.8], "DD-r²SCAN": [11.7, 13.0, 9.2, -0.4, 1.8, -0.8], "r²SCAN": [9.6, 10.8, 8.5, -0.4, 1.7, -1.1]}, "relaxation_volume_Å3": {"HSE06": 9.0, "DD-r²SCAN": 8.6, "r²SCAN": 7.9}, "relaxation_volume_with_the_Fermi_level_at_the_conduction_band_Å3": {"HSE06": -3.4, "DD-r²SCAN": -3.4, "r²SCAN": -3.6}, "slopes_of_the_formation_energy": {"meV_per_%_of_biaxial_strain": {"(0 0 1)": {"HSE06": -196, "DD-r²SCAN": -202, "r²SCAN": -164}}, "meV_per_%_of_strain_under_uniaxial_stress": {"[1 0 0]": {"HSE06": -58, "DD-r²SCAN": -59, "r²SCAN": -48}, "[1 1 0]": {"HSE06": -62, "DD-r²SCAN": -63, "r²SCAN": -47}, "[0 1 0]": {"HSE06": -80, "DD-r²SCAN": -81, "r²SCAN": -71}}}}], "levels": [{"transition": "(0/-1)", "above_the_valence_band_eV": {"HSE06": 1.33, "DD-r²SCAN": 1.6, "r²SCAN": 0.87}, "growth_of_its_distance_from_the_valence_band_meV_per_GPa": {"HSE06": -4, "DD-r²SCAN": -5, "r²SCAN": -4}, "growth_of_its_distance_from_the_conduction_band_meV_per_GPa": {"HSE06": 42, "DD-r²SCAN": 43, "r²SCAN": 39}}, {"transition": "(-1/-2)", "above_the_valence_band_eV": {"HSE06": 1.84, "DD-r²SCAN": 2.14, "r²SCAN": 1.37}, "growth_of_its_distance_from_the_valence_band_meV_per_GPa": {"HSE06": 3, "DD-r²SCAN": 3, "r²SCAN": 3}, "growth_of_its_distance_from_the_conduction_band_meV_per_GPa": {"HSE06": 35, "DD-r²SCAN": 35, "r²SCAN": 32}}], "agreement_of_the_methods": "Each of the defect's volumes and slopes has 3 methods. Of the 18 that aren't close to zero, they agree on every sign, and their range is a median 13% of the largest size. They agree on the order of the charges' volumes.", "series_in_HSE06": {"hydrostatic_pressure": {"volume_change_%": [-1.5, 0.0, 1.5], "pressure_GPa": [3.09, 0.0, -2.88], "band_gap_eV": [3.341, 3.225, 3.11], "charge_0": {"change_in_formation_energy_meV": [160, 0, -177], "mean_distance_from_Sc_to_its_4_nearest_N_Å": [2.049, 2.057, 2.065], "mean_distance_from_an_empty_site_of_Ga_to_its_neighbours_Å": [2.099, 2.139, 2.178]}, "charge_-1": {"change_in_formation_energy_meV": [149, 0, -165], "mean_distance_from_Sc_to_its_4_nearest_N_Å": [2.061, 2.068, 2.075], "mean_distance_from_an_empty_site_of_Ga_to_its_neighbours_Å": [2.099, 2.136, 2.171]}, "charge_-2": {"change_in_formation_energy_meV": [160, 0, -175], "mean_distance_from_Sc_to_its_3_nearest_N_Å": [2.023, 2.031, 2.04], "mean_distance_from_an_empty_site_of_Ga_to_its_neighbours_Å": [2.11, 2.144, 2.178]}, "(0/-1)_above_the_valence_band_eV": [1.324, 1.335, 1.346], "(-1/-2)_above_the_valence_band_eV": [1.851, 1.841, 1.831]}, "biaxial_strain_on_(0 0 1)": {"strain_%": [-2.0, -1.0, 0.0, 1.0, 2.0], "stress_GPa": [-9.77, -4.71, 0.0, 4.37, 8.4], "volume_change_per_unit_strain": 1.52, "band_gap_eV": [3.321, 3.282, 3.225, 3.094, 2.944], "rise_of_the_valence_top_beyond_its_mean_slope_meV": [15, 4, 0, 62, 137], "charge_0": {"change_in_formation_energy_meV": [366, 204, 0, -239, -505], "mean_distance_from_Sc_to_its_4_nearest_N_Å": [2.036, 2.046, 2.057, 2.068, 2.08], "mean_distance_from_an_empty_site_of_Ga_to_its_neighbours_Å": [2.061, 2.101, 2.139, 2.176, 2.212]}, "charge_-1": {"change_in_formation_energy_meV": [283, 171, 0, -280, -608], "mean_distance_from_Sc_to_its_4_nearest_N_Å": [2.041, 2.054, 2.068, 2.082, 2.098], "mean_distance_from_an_empty_site_of_Ga_to_its_neighbours_Å": [2.058, 2.098, 2.136, 2.172, 2.207]}, "charge_-2": {"change_in_formation_energy_meV": [276, 168, 0, -339, -736], "mean_distance_from_Sc_to_its_3_nearest_N_Å": [2.008, 2.019, 2.031, 2.045, 2.059], "mean_distance_from_an_empty_site_of_Ga_to_its_neighbours_Å": [2.069, 2.108, 2.144, 2.181, 2.216]}, "(0/-1)_above_the_valence_band_eV": [1.251, 1.302, 1.335, 1.293, 1.232], "(-1/-2)_above_the_valence_band_eV": [1.834, 1.837, 1.841, 1.782, 1.713]}, "uniaxial_stress_along_[1 0 0]_unless_another_is_named": {"strain_%": [-1.0, 0.0, 1.0], "stress_GPa": [-3.15, 0.0, 3.02], "volume_change_per_unit_strain": 0.52, "band_gap_eV": [3.206, 3.225, 3.166], "rise_of_the_valence_top_beyond_its_mean_slope_meV": [39, 0, 36], "charge_0": {"direction": ["[1 0 0]", null, "[1 1 0]"], "change_in_formation_energy_meV": [67, 0, -85], "mean_distance_from_Sc_to_its_4_nearest_N_Å": [2.053, 2.057, 2.061], "mean_distance_from_an_empty_site_of_Ga_to_its_neighbours_Å": [2.127, 2.139, 2.153]}, "charge_-1": {"direction": ["[1 1 0]", null, "[1 0 0]"], "change_in_formation_energy_meV": [18, 0, -112], "mean_distance_from_Sc_to_its_4_nearest_N_Å": [2.064, 2.068, 2.073], "mean_distance_from_an_empty_site_of_Ga_to_its_neighbours_Å": [2.119, 2.136, 2.147]}, "charge_-2": {"direction": ["[1 0 0]", null, "[0 1 0]"], "change_in_formation_energy_meV": [-29, 0, -158], "mean_distance_from_Sc_to_its_3_nearest_N_Å": [2.027, 2.031, 2.036], "mean_distance_from_an_empty_site_of_Ga_to_its_neighbours_Å": [2.131, 2.144, 2.154]}, "(0/-1)_above_the_valence_band_eV": [1.286, 1.335, 1.307], "(-1/-2)_above_the_valence_band_eV": [1.794, 1.841, 1.795]}}, "run_times": ["HSE06 relaxation and search for lower states of the perfect supercell, in the DFT code (300 atoms): 44 s on one H100.", "HSE06 relaxation and search for lower states, in the DFT code, 3 runs (299 atoms): 50 to 73 s each on one H100.", "HSE06 relaxations and searches for lower states under strain of the perfect supercell, in the DFT code, 5 runs (300 atoms): 83 to 145 s each on one H200.", "HSE06 relaxations and searches for lower states under strain, in the DFT code, 3 runs (299 atoms): 352 to 431 s each on one H100.", "DD-r²SCAN relaxation and search for lower states of the perfect supercell, in the DFT code (300 atoms): 58 s on one H200.", "DD-r²SCAN relaxation and search for lower states, in the DFT code, 3 runs (299 atoms): 69 to 98 s each on one H100.", "r²SCAN relaxation and search for lower states of the perfect supercell, in the DFT code (300 atoms): 103 s on 32 vCPUs (AMD EPYC).", "r²SCAN relaxation and search for lower states, in the DFT code, 3 runs (299 atoms): 357 to 678 s each on 32 vCPUs (AMD EPYC 9755)."]}